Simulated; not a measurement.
{"material": "P6₃/mmc AuSn(10-10) on Cmcm BaPdS₂(110)", "family": "metals on semiconductors and insulators", "design": {"substrate": "BaPdS2", "film": "AuSn", "fit": 1}, "method": "One abrupt interface between two stoichiometric slabs in vacuum, at 0 K, with the film strained to the substrate. Indices are on the axes of each space group's standard setting. Each crystal was relaxed beforehand in r²SCAN+rVV10 in VASP. The learned potential PET-MAD ranked its faces and endings, and with D3 chose the arrangement, and but for magnetic metals and some other magnets set the film's thinning and inner displacements and each slab's far face, which DFT holds as they are. r²SCAN+rVV10 in our DFT code (PAW, 480 eV, dipole correction) relaxed up to 6 Å on each side of the interface, and the same atoms of each slab alone, for up to three pairs of endings. The values are those of the pair with the highest work of separation less the cost of its two cuts, which is the potential's less what the bare slabs gain in DFT. Band edges are those of the unstrained bulk crystals in HSE06, plus any spin–orbit shift from r²SCAN in VASP, lined up by the atoms' potentials in each slab's middle, and followed to the interface along any field there.", "check_against_measurements": {"summary": "The barriers were compared with published measurements on 249 pairs, whatever face was measured and with a pair's two barriers related by its measured gap, and were 0.45 eV off for electrons and 0.53 for holes (root mean square), with the largest misses on wide gaps. Their differences between two substrates under one metal beat predicting none, though for electrons only narrowly without the gaps of over 5 eV, but those between two metals on one substrate didn't: they were 0.44 eV off against 0.38, though 70% of those measured at 0.2 eV or more had the right sign. The works were compared with those of 62 pairs, mostly from liquid drops on ceramics or glass and then raised by 28% (the median by which the solid metals' calculated surface energies exceed their liquids' measured surface tensions), and were 0.76 J/m² too high on average, most of all on nitrides, SiC and diamond, and their differences were worse than predicting none (1.04 against 0.54 J/m²). The dipole is unchecked. Where two metals' barriers were calculated to differ by 0.65 eV or more, the measured difference was typically a third of that, so a ranking of metals is the calculation's, and may not hold in real contacts. The 25 electron barriers that were calculated at 0.6 eV or less, with 1.5 eV or more for holes, were 0.5 eV too low on average. About a fifth of the library was added after this comparison: most of its magnets, ordered alloys and semimetals, every crystal of over 24 atoms, and those with Pr, Nd or a noble gas. Eleven electron barriers with those metals, seven of them Cr's, were then 0.77 eV off, or 0.43 without Cr on BN, which was 2.2 eV too low. Three more were stopped unfinished.", "properties": {"electron barrier": {"bar": "missed, with an error in a change of substrate of 0.63 eV, against a bar of 0.40 and 1.31 for predicting no change", "least_change_taken_as_resolved": "0.65 eV"}, "hole barrier": {"bar": "missed, with an error in a change of substrate of 0.80 eV, against a bar of 0.40 and 1.71 for predicting no change", "least_change_taken_as_resolved": "0.8 eV"}}, "failed": {"a barrier's change between two metals on one substrate": "an error of 0.44 eV, against a bar of 0.40 and 0.38 for predicting no change", "work of separation": "an error in a change of 1.04 J/m², against a bar of 0.45 and 0.54 for predicting no change"}}, "known_limit": "Against measurements of liquid metals on crystals with a gap, this method's works of separation did worse than predicting no change. They are those of ideal, clean faces, and can be many times the measured ones, above all on diamond, SiC and nitrides.", "warnings": ["Nothing tests how far the two crystals would react in time, or whether this interface could be grown. Other faces, endings or oxygen contents can give very different values."], "caution": "Some of these results are doubtful; see the notes after them.", "substrate": {"formula": "BaPdS2", "space_group": "Cmcm", "lattice_lengths_A": [6.777, 10.667, 5.605], "face": "(110)", "cells_in_the_ending": 1, "outer_planes_before_relaxing": "BaS, S at 1.2 Å, Pd₂ at 2.0 Å, S at 2.8 Å", "on_the_relaxed_bare_face": "each element's outermost atom lies at a depth of 0.0 Å for S, 0.2 Å for Ba and 1.9 Å for Pd", "hse06_gap_eV": 1.2, "r2scan_rvv10_gap_without_spin_orbit_coupling_eV": 0.33, "spin_orbit_coupling_included": true, "bare_ionisation_energy_eV": 4.14, "bare_electron_affinity_eV": 2.94}, "film": {"formula": "AuSn", "space_group": "P6_3/mmc", "lattice_lengths_A": [4.334, 4.334, 5.586], "face": "(10-10)", "cells_in_the_ending": 1, "outer_planes_before_relaxing": "Sn, Au₂ at 1.3 Å, Sn at 2.5 Å", "on_the_relaxed_bare_face": "each element's outermost atom lies at a depth of 0.0 Å for Sn and 1.2 Å for Au", "note": "The lattice lengths are the unstrained crystal's, and the bare levels the strained film's.", "bare_work_function_eV": 4.39}, "fit": "3 cells of AuSn(10-10) on 2 of BaPdS₂(110), with [0001] along [001], in 70.8 Å² and 112 atoms; the film is strained by +0.4% and −2.8% in the plane and +2.0% along its normal", "values": {"electron_barrier_eV": 0.22, "hole_barrier_eV": 0.99, "work_of_separation_J_per_m2": 0.73, "shortest_distance_across_A": 2.8, "interface_dipole_eV": 1.24}, "standard_errors": {"electron_barrier_eV": 0.2, "hole_barrier_eV": 0.2, "interface_dipole_eV": 0.2}, "definitions": {"electron_barrier_eV": "The substrate's conduction edge less the Fermi level.", "hole_barrier_eV": "The Fermi level less the substrate's valence edge.", "work_of_separation_J_per_m2": "The energy to part the interface into two relaxed slabs, with the film still strained.", "shortest_distance_across_A": "The shortest distance between an atom of the substrate and one of the film.", "interface_dipole_eV": "How far joining raises the film's levels against the substrate's, from where a common vacuum level puts them.", "standard_errors": "Rough allowances for tied endings, a field in a slab, charge in r²SCAN's bands or a semimetal's gap on the k-mesh. They aren't statistical, and leave out the method's own error."}, "search": ["the learned potential PET-MAD, with D3's dispersion, relaxed 32 placings, and has a work of separation of 0.82 J/m² for this one", "BaPdS₂ ends, before relaxing and in one cell of its face, in BaS, S at 1.2 Å, Pd₂ at 2.0 Å, S at 2.8 Å", "AuSn ends, before relaxing and in one cell of its face, in Sn, Au₂ at 1.3 Å, Sn at 2.5 Å"], "other_endings": [], "bonding": "shortest distance across 2.80 Å (Sn–S, the film's atom first); contacts within 1.17 times their covalent radii and 0.7 Å of both atoms' shortest: Sn–S 2.8 per nm² at 2.80–2.82 Å, Au–Ba 5.6 per nm² at 3.49–3.73 Å, Sn–Ba 5.6 per nm² at 3.50–3.79 Å", "structure": {"cell_A": [[5.605, 0.0, 0.0], [0.0, 12.637, 0.0], [0.0, 0.0, 50.4]], "symbols": "Ba S S Pd Pd S S Ba Ba S S Pd Pd S S Ba Ba S S Pd Pd S S Ba Ba S S Pd Pd S S Ba Ba S S Pd Pd S S Ba Ba S S Pd Pd S S Ba Ba S S Pd Pd S S Ba Ba S S Pd Pd S S Ba Sn Au Au Sn Sn Au Au Sn Sn Au Au Sn Sn Au Au Sn Sn Au Au Sn Sn Au Au Sn Sn Au Au Sn Sn Au Au Sn Sn Au Au Sn Sn Au Au Sn Sn Au Au Sn Sn Au Au Sn", "substrate_atoms": 64, "positions_from_the_learned_potential_A": [[4.21, 1.13, 7.2], [4.2, 4.35, 6.99], [1.4, 6.27, 8.02], [2.8, 4.51, 8.87], [0.01, 4.5, 8.87], [4.21, 2.8, 9.74], [1.4, 4.59, 10.82], [1.4, 1.38, 10.93], [4.2, 4.12, 12.63], [4.2, 0.94, 12.72], [1.4, 2.68, 13.82], [2.8, 0.95, 14.63], [0.0, 0.95, 14.63], [4.2, 5.54, 15.44], [1.4, 0.96, 16.54], [1.4, 4.1, 16.63], [4.2, 0.49, 18.35], [4.2, 3.63, 18.44], [1.4, 5.36, 19.54], [2.8, 3.63, 20.35], [0.0, 3.63, 20.35], [4.2, 1.9, 21.16], [1.4, 3.64, 22.26], [1.4, 0.46, 22.35], [4.21, 3.19, 24.01], [4.22, 6.3, 24.21], [1.41, 1.85, 25.15], [2.81, 0.16, 26.08], [0.01, 0.16, 26.07], [4.22, 4.67, 27.06], [1.4, 0.3, 27.96], [1.42, 3.42, 27.74], [4.21, 7.45, 7.2], [4.2, 10.67, 6.99], [1.4, 12.59, 8.02], [2.8, 10.83, 8.87], [0.01, 10.82, 8.87], [4.21, 9.11, 9.74], [1.4, 10.91, 10.82], [1.4, 7.7, 10.93], [4.2, 10.44, 12.63], [4.2, 7.26, 12.72], [1.4, 9.0, 13.82], [2.8, 7.27, 14.63], [0.0, 7.27, 14.63], [4.2, 11.86, 15.44], [1.4, 7.27, 16.54], [1.4, 10.42, 16.63], [4.2, 6.81, 18.35], [4.2, 9.95, 18.44], [1.4, 11.68, 19.54], [2.8, 9.95, 20.35], [0.0, 9.95, 20.35], [4.2, 8.22, 21.16], [1.4, 9.96, 22.26], [1.4, 6.78, 22.35], [4.21, 9.49, 24.02], [4.21, 12.62, 24.12], [1.42, 8.13, 25.24], [2.83, 6.44, 26.19], [0.01, 6.43, 26.19], [4.21, 11.19, 27.09], [1.41, 6.6, 28.06], [1.42, 9.78, 27.78], [1.44, 1.72, 43.41], [0.03, 3.82, 42.18], [2.85, 3.82, 42.18], [4.25, 5.93, 40.97], [1.44, 3.81, 39.7], [0.04, 1.7, 38.45], [2.85, 1.71, 38.45], [4.24, 3.81, 37.12], [1.44, 1.71, 35.95], [0.05, 3.78, 34.63], [2.84, 3.78, 34.63], [4.25, 5.92, 33.44], [1.45, 3.86, 32.12], [0.05, 1.81, 30.75], [2.83, 1.78, 30.73], [4.22, 4.03, 29.76], [1.44, 5.93, 43.41], [0.03, 8.03, 42.18], [2.85, 8.04, 42.18], [4.25, 10.14, 40.97], [1.44, 8.02, 39.7], [0.04, 5.92, 38.45], [2.85, 5.92, 38.45], [4.24, 8.02, 37.12], [1.44, 5.92, 35.95], [0.05, 8.03, 34.66], [2.84, 8.03, 34.66], [4.24, 10.15, 33.43], [1.44, 8.11, 32.17], [0.05, 6.04, 30.96], [2.83, 6.05, 30.96], [4.24, 8.08, 29.61], [1.44, 10.14, 43.41], [0.03, 12.25, 42.18], [2.85, 12.25, 42.18], [4.25, 1.72, 40.97], [1.44, 12.24, 39.7], [0.04, 10.13, 38.45], [2.85, 10.13, 38.45], [4.24, 12.23, 37.12], [1.44, 10.13, 35.95], [0.05, 12.26, 34.63], [2.84, 12.26, 34.63], [4.24, 1.7, 33.29], [1.44, 12.37, 32.11], [0.05, 10.19, 30.95], [2.82, 10.19, 30.94], [4.26, 12.19, 29.6]], "relaxed_positions_A": [[4.21, 1.13, 7.2], [4.2, 4.35, 6.99], [1.4, 6.27, 8.02], [2.8, 4.51, 8.87], [0.01, 4.5, 8.87], [4.21, 2.8, 9.74], [1.4, 4.59, 10.82], [1.4, 1.38, 10.93], [4.2, 4.12, 12.63], [4.2, 0.94, 12.72], [1.4, 2.68, 13.82], [2.8, 0.95, 14.63], [0.0, 0.95, 14.63], [4.2, 5.54, 15.44], [1.4, 0.96, 16.54], [1.4, 4.1, 16.63], [4.2, 0.49, 18.35], [4.2, 3.63, 18.44], [1.4, 5.36, 19.54], [2.8, 3.63, 20.35], [0.0, 3.63, 20.35], [4.2, 1.9, 21.16], [1.4, 3.64, 22.26], [1.4, 0.46, 22.35], [4.21, 3.18, 24.04], [4.22, 6.29, 24.19], [1.41, 1.81, 25.17], [2.81, 0.11, 26.05], [0.01, 0.11, 26.05], [4.22, 4.62, 27.02], [1.41, 0.24, 27.94], [1.42, 3.39, 27.77], [4.21, 7.45, 7.2], [4.2, 10.67, 6.99], [1.4, 12.59, 8.02], [2.8, 10.83, 8.87], [0.01, 10.82, 8.87], [4.21, 9.11, 9.74], [1.4, 10.91, 10.82], [1.4, 7.7, 10.93], [4.2, 10.44, 12.63], [4.2, 7.26, 12.72], [1.4, 9.0, 13.82], [2.8, 7.27, 14.63], [0.0, 7.27, 14.63], [4.2, 11.86, 15.44], [1.4, 7.27, 16.54], [1.4, 10.42, 16.63], [4.2, 6.81, 18.35], [4.2, 9.95, 18.44], [1.4, 11.68, 19.54], [2.8, 9.95, 20.35], [0.0, 9.95, 20.35], [4.2, 8.22, 21.16], [1.4, 9.96, 22.26], [1.4, 6.78, 22.35], [4.21, 9.48, 24.06], [4.21, 12.61, 24.1], [1.41, 8.08, 25.25], [2.83, 6.4, 26.17], [0.01, 6.4, 26.17], [4.22, 11.09, 27.0], [1.42, 6.56, 28.03], [1.42, 9.75, 27.8], [1.44, 1.77, 43.44], [0.02, 3.87, 42.22], [2.85, 3.88, 42.21], [4.24, 5.98, 41.01], [1.44, 3.87, 39.74], [0.04, 1.76, 38.49], [2.84, 1.76, 38.49], [4.24, 3.86, 37.16], [1.44, 1.76, 35.98], [0.04, 3.85, 34.68], [2.84, 3.85, 34.68], [4.24, 5.97, 33.44], [1.44, 3.85, 32.18], [0.05, 1.79, 30.83], [2.82, 1.77, 30.82], [4.22, 3.99, 29.77], [1.44, 5.98, 43.44], [0.02, 8.09, 42.22], [2.85, 8.09, 42.21], [4.24, 10.19, 41.01], [1.44, 8.08, 39.74], [0.04, 5.97, 38.49], [2.84, 5.97, 38.49], [4.24, 8.08, 37.16], [1.44, 5.97, 35.98], [0.04, 8.08, 34.7], [2.83, 8.08, 34.69], [4.23, 10.21, 33.42], [1.43, 8.09, 32.19], [0.05, 6.0, 30.98], [2.82, 6.01, 30.98], [4.23, 8.07, 29.7], [1.44, 10.2, 43.44], [0.02, 12.3, 42.22], [2.85, 12.3, 42.21], [4.24, 1.77, 41.01], [1.44, 12.29, 39.74], [0.04, 10.18, 38.49], [2.84, 10.18, 38.49], [4.24, 12.29, 37.16], [1.44, 10.18, 35.98], [0.04, 12.31, 34.68], [2.83, 12.31, 34.68], [4.24, 1.75, 33.3], [1.43, 12.35, 32.17], [0.04, 10.2, 30.97], [2.82, 10.2, 30.97], [4.24, 12.21, 29.56]], "largest_force_eV_per_A": 0.012}, "notes_on_the_results": {"warnings": ["The Fermi level has reached r²SCAN's own conduction band, whose carriers hold it back, so the barriers are less sure. The edges are read just behind the relaxed atoms."]}, "run_times": ["structure search with the learned potential PET-MAD and D3 (112 atoms): 197 s on 16 vCPUs (AMD EPYC).", "r²SCAN+rVV10 potentials and edges of a bulk crystal in our DFT code (8 atoms): 9 s on 16 vCPUs (Intel Xeon).", "HSE06 band edges of a bulk crystal in our DFT code (8 atoms): 12 s on 16 vCPUs (AMD EPYC).", "r²SCAN+rVV10 relaxation of a slab in our DFT code, 3 runs (48 to 112 atoms): 59 to 658 s each on 16 vCPUs (AMD EPYC, Intel Xeon).", "r²SCAN+rVV10 single point of a slab in our DFT code (112 atoms): 214 s on 60 vCPUs (Intel Xeon).", "r²SCAN+rVV10 single point of a slab in our DFT code, 2 runs (48 to 64 atoms): 75 to 110 s each on 16 vCPUs (AMD EPYC)."]}